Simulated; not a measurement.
{"material": "P4₁2₁2 MgAs₄(100) on P31c Si₃N₄(10-10)", "family": "junctions of semiconductors and insulators", "design": {"substrate": "Si3N4 P31c", "film": "MgAs4", "fit": 1}, "method": "One abrupt interface between two stoichiometric slabs in vacuum, at 0 K, with the film strained to the substrate. Indices are on the axes of each space group's standard setting. Each crystal was relaxed beforehand in r²SCAN+rVV10 in VASP. The learned potential PET-MAD ranked its faces and endings, and with D3 chose the arrangement, and but for magnetic metals and some other magnets set the film's thinning and inner displacements and each slab's far face, which DFT holds as they are. r²SCAN+rVV10 in our DFT code (PAW, 480 eV, dipole correction) relaxed up to 6 Å on each side of the interface, and the same atoms of each slab alone, for up to three pairs of endings. The values are those of the pair with the highest work of separation less the cost of its two cuts, which is the potential's less what the bare slabs gain in DFT. Band edges are those of the unstrained bulk crystals in HSE06, plus any spin–orbit shift from r²SCAN in VASP, lined up by the atoms' potentials in each slab's middle, and followed to the interface along any field there.", "check_against_measurements": {"summary": "The valence offsets were compared with published measurements on 103 pairs, whatever face was measured, and the conduction offsets on 40, many of them derived from measured gaps. They were 0.91 and 0.93 eV off (root mean square). Half of the valence offsets were within 0.38 eV, but 19 missed by over 1 eV, and the worst by 3.9 eV. Sorted afterwards, those with a face that is said to be made neutral by a partly filled plane, or with a warning of a field, did no better than predicting no change, and those with a gap of over 6 eV were about 1.2 eV off. The work and the dipole are unchecked. About a fifth of the library was added after this comparison: most of its magnets, ordered alloys and semimetals, every crystal of over 24 atoms, and those with Pr, Nd or a noble gas.", "properties": {"valence offset": {"bar": "missed, with a mean error in a change of 0.92 eV, against a bar of 0.35 and 1.76 for predicting no change", "least_change_taken_as_resolved": "0.95 eV"}, "conduction offset": {"bar": "missed, with a mean error in a change of 0.70 eV, against a bar of 0.35 and 1.42 for predicting no change", "least_change_taken_as_resolved": "0.95 eV"}}}, "warnings": ["Only those faces of Si₃N₄ that have small cells were tried, so it may have one of lower energy.", "Nothing tests how far the two crystals would react in time, or whether this interface could be grown. Other faces, endings or oxygen contents can give very different values."], "caution": "Some of these results are doubtful; see the notes after them.", "substrate": {"formula": "Si3N4", "space_group": "P31c", "lattice_lengths_A": [7.744, 7.744, 5.614], "face": "(10-10)", "cells_in_the_ending": 1, "outer_planes_before_relaxing": "Si, SiN at 0.7 Å, N₄ at 1.2 Å, Si at 1.7 Å (the cut goes through a plane of Si₂, and leaves it partly filled, with Si)", "on_the_relaxed_bare_face": "each element's outermost atom lies at a depth of 0.0 Å for Si and 0.1 Å for N", "hse06_gap_eV": 6.14, "r2scan_rvv10_gap_without_spin_orbit_coupling_eV": 5.31, "spin_orbit_coupling_included": false, "bare_ionisation_energy_eV": 6.66, "bare_electron_affinity_eV": 0.52}, "film": {"formula": "MgAs4", "space_group": "P4_12_12", "lattice_lengths_A": [5.401, 5.401, 15.846], "face": "(100)", "cells_in_the_ending": 1, "outer_planes_before_relaxing": "Mg, As at 1.1 Å, As at 1.5 Å, As at 2.0 Å (the cut goes through a plane of As₂, and leaves it partly filled, with As)", "on_the_relaxed_bare_face": "each element's outermost atom lies at a depth of 0.0 Å for As and 0.2 Å for Mg", "note": "The lattice lengths are the unstrained crystal's, and the bare levels the strained film's.", "hse06_gap_eV": 1.4, "r2scan_rvv10_gap_without_spin_orbit_coupling_eV": 1.08, "spin_orbit_coupling_included": true, "bare_ionisation_energy_eV": 5.19, "bare_electron_affinity_eV": 3.79}, "fit": "1 cell of MgAs₄(100) on 2 of Si₃N₄(10-10), with [010] along [0001], in 86.9 Å² and 258 atoms; the film is strained by +4.0% and −2.2% in the plane and −0.8% along its normal", "values": {"valence_offset_eV": 0.62, "conduction_offset_eV": -4.12, "work_of_separation_J_per_m2": 1.19, "shortest_distance_across_A": 1.97, "interface_dipole_eV": -0.86, "alignment": "straddling (type I), with the lower conduction edge in MgAs₄ and the higher valence edge in MgAs₄"}, "standard_errors": {"work_of_separation_J_per_m2": 0.02, "valence_offset_eV": 0.03, "conduction_offset_eV": 0.03, "interface_dipole_eV": 0.19}, "definitions": {"valence_offset_eV": "The film's valence edge less the substrate's.", "conduction_offset_eV": "The film's conduction edge less the substrate's.", "work_of_separation_J_per_m2": "The energy to part the interface into two relaxed slabs, with the film still strained.", "shortest_distance_across_A": "The shortest distance between an atom of the substrate and one of the film.", "interface_dipole_eV": "How far joining raises the film's levels against the substrate's, from where a common vacuum level puts them.", "standard_errors": "Rough allowances for tied endings, a field in a slab, charge in r²SCAN's bands or a semimetal's gap on the k-mesh. They aren't statistical, and leave out the method's own error."}, "search": ["the learned potential PET-MAD, with D3's dispersion, relaxed 128 placings of 4 pairs of endings, and has a work of separation of 1.26 J/m² for this one", "Si₃N₄ ends, before relaxing and in one cell of its face, in Si, SiN at 0.7 Å, N₄ at 1.2 Å, Si at 1.7 Å (the cut goes through a plane of Si₂, and leaves it partly filled, with Si)", "MgAs₄ ends, before relaxing and in one cell of its face, in Mg, As at 1.1 Å, As at 1.5 Å, As at 2.0 Å (the cut goes through a plane of As₂, and leaves it partly filled, with As)", "MgAs₄ is chiral, and the search may have laid it in either hand"], "other_endings": ["in the same DFT with MgAs₄ ending in Mg, As at 0.9 Å, As₂ at 1.5 Å, As at 2.0 Å (the cut goes through a plane of As₃, and leaves it partly filled, with As), which ranks 0.00 J/m² behind: valence offset +0.55 eV, conduction offset −4.19 eV, dipole −1.24 eV and work of separation 1.23 J/m², with a bare ionisation energy of 4.88 eV for MgAs₄ and Mg–N nearest across (its joined cell's furthest atom, of Si, moved 0.89 Å; less sure, for a field in a slab, next to no gap in the joined cell and states deep in a bare slab's gap)", "in the same DFT with Si₃N₄ ending in N₂, Si₂N at 0.5 Å, Si at 1.1 Å, Si at 1.7 Å (the cut goes through a plane of N₄, and leaves it partly filled, with N₂) and MgAs₄ ending in Mg, As at 0.9 Å, As₂ at 1.5 Å, As at 2.0 Å (the cut goes through a plane of As₃, and leaves it partly filled, with As), which ranks 0.27 J/m² behind: valence offset +2.20 eV, conduction offset −2.54 eV, dipole −1.36 eV and work of separation 1.19 J/m², with a bare ionisation energy of 8.44 eV for Si₃N₄, a bare ionisation energy of 4.88 eV for MgAs₄ and Mg–N nearest across (its joined cell's furthest atom, of Mg, moved 2.02 Å; less sure, for a rearranged joined cell and a rearranged bare slab)", "another pair of endings ties with the first, in this ranking or in the potential's alone, so its values could have come first"], "bonding": "shortest distance across 1.97 Å (Mg–N, the film's atom first); contacts within 1.17 times their covalent radii and 0.7 Å of both atoms' shortest: Mg–N 3.5 per nm² at 1.97–2.34 Å, As–Si 2.3 per nm² at 2.37–2.53 Å", "structure": {"cell_A": [[5.614, 0.0, 0.0], [0.0, 15.488, 0.0], [0.0, 0.0, 60.48]], "symbols": "Si Si N N N N N Si Si Si Si N N N N N N Si Si Si Si N N N N N Si Si Si Si N N N N N Si Si Si Si N N N N N N Si Si Si Si N N N N N Si Si Si Si N N N N N Si Si Si Si N N N N N N Si Si Si Si N N N N N Si Si Si Si N N N N N Si Si Si Si N N N N N N Si Si Si Si N N N N N Si Si Si Si N N N N N Si Si Si Si N N N N N N Si Si Si Si N N N N N Si Si Si Si N N N N N Si Si Si Si N N N N N N Si Si Si Si N N N N N Si Si Mg As As As As Mg As As As As As As As As Mg Mg As As As As As As As As Mg Mg As As As As As As As As Mg Mg As As As As As As As As Mg Mg As As As As As As As As Mg Mg As As As As As As As As Mg Mg As As As As As As As As Mg Mg As As As As As As As As Mg As As As As Mg", "substrate_atoms": 168, "positions_from_the_learned_potential_A": [[5.57, 0.75, 7.22], [2.64, 2.34, 7.84], [1.6, 1.05, 7.36], [4.28, 1.63, 7.69], [2.19, 3.83, 7.49], [0.08, 6.88, 7.71], [2.95, 6.31, 8.07], [1.68, 7.31, 8.32], [4.45, 6.42, 8.83], [4.41, 1.58, 9.51], [2.66, 4.72, 8.81], [4.35, 4.86, 9.5], [2.89, 2.3, 9.66], [1.59, 7.73, 9.99], [4.46, 7.7, 10.0], [0.17, 2.43, 10.0], [1.47, 4.97, 10.12], [5.58, 4.11, 10.43], [1.6, 1.61, 10.52], [1.62, 6.41, 11.07], [4.44, 7.4, 11.68], [0.22, 6.51, 12.09], [3.02, 6.5, 12.07], [5.3, 3.87, 12.17], [1.53, 1.69, 12.24], [4.34, 1.16, 12.55], [5.61, 2.3, 12.82], [5.61, 5.22, 13.2], [2.81, 1.35, 13.37], [2.81, 6.17, 13.75], [1.53, 5.03, 14.02], [4.34, 5.56, 14.33], [2.49, 7.74, 14.4], [0.22, 2.66, 14.5], [3.02, 2.63, 14.52], [1.64, 3.56, 14.94], [4.45, 2.56, 15.52], [4.45, 5.5, 16.06], [2.81, 0.22, 16.09], [4.34, 1.03, 16.33], [3.02, 6.32, 16.62], [1.64, 3.87, 16.64], [4.45, 3.87, 16.64], [0.22, 6.32, 16.66], [1.53, 1.03, 16.94], [5.61, 0.22, 17.19], [1.64, 5.5, 17.22], [1.64, 2.56, 17.76], [4.45, 3.56, 18.34], [0.22, 2.63, 18.75], [3.02, 2.66, 18.77], [5.3, 0.0, 18.87], [1.53, 5.56, 18.95], [4.34, 5.03, 19.25], [5.61, 6.17, 19.52], [5.61, 1.35, 19.91], [2.81, 5.22, 20.07], [2.81, 2.3, 20.46], [1.53, 1.16, 20.73], [4.36, 1.73, 21.03], [2.48, 3.88, 21.1], [0.23, 6.51, 21.19], [3.03, 6.52, 21.15], [1.64, 7.41, 21.6], [4.43, 6.43, 22.15], [4.43, 1.62, 22.76], [2.79, 4.09, 22.79], [4.29, 4.96, 23.05], [2.99, 2.45, 23.25], [1.62, 15.48, 23.31], [4.38, 0.01, 23.31], [0.1, 2.4, 23.61], [1.55, 4.85, 23.69], [5.52, 4.59, 24.24], [1.64, 1.61, 23.82], [1.65, 6.4, 24.41], [4.46, 7.34, 24.85], [0.09, 6.25, 25.14], [2.97, 6.67, 25.46], [5.04, 3.84, 25.7], [1.51, 1.72, 25.56], [4.41, 1.1, 25.91], [5.5, 2.29, 25.45], [2.75, 0.92, 26.4], [5.57, 8.5, 7.22], [2.64, 10.08, 7.84], [1.6, 8.8, 7.36], [4.28, 9.38, 7.69], [2.19, 11.58, 7.49], [0.08, 14.63, 7.71], [2.95, 14.06, 8.07], [1.68, 15.06, 8.32], [4.45, 14.17, 8.83], [4.41, 9.33, 9.51], [2.66, 12.46, 8.81], [4.35, 12.6, 9.5], [2.89, 10.05, 9.66], [1.59, 15.47, 9.99], [4.46, 15.45, 10.0], [0.17, 10.17, 10.0], [1.47, 12.72, 10.12], [5.58, 11.85, 10.43], [1.6, 9.36, 10.52], [1.62, 14.16, 11.07], [4.44, 15.14, 11.68], [0.22, 14.25, 12.09], [3.02, 14.25, 12.07], [5.3, 11.62, 12.17], [1.53, 9.43, 12.24], [4.34, 8.9, 12.55], [5.61, 10.05, 12.82], [5.61, 12.97, 13.2], [2.81, 9.09, 13.37], [2.81, 13.92, 13.75], [1.53, 12.77, 14.02], [4.34, 13.3, 14.33], [2.49, 15.49, 14.4], [0.22, 10.41, 14.5], [3.02, 10.37, 14.52], [1.64, 11.3, 14.94], [4.45, 10.3, 15.52], [4.45, 13.24, 16.06], [2.81, 7.97, 16.09], [4.34, 8.77, 16.33], [3.02, 14.07, 16.62], [1.64, 11.62, 16.64], [4.45, 11.62, 16.64], [0.22, 14.07, 16.66], [1.53, 8.77, 16.94], [5.61, 7.97, 17.19], [1.64, 13.24, 17.22], [1.64, 10.3, 17.76], [4.45, 11.3, 18.34], [0.22, 10.37, 18.75], [3.02, 10.41, 18.77], [5.3, 7.74, 18.87], [1.53, 13.3, 18.95], [4.34, 12.77, 19.25], [5.61, 13.92, 19.52], [5.61, 9.09, 19.91], [2.81, 12.97, 20.07], [2.81, 10.05, 20.46], [1.53, 8.9, 20.73], [4.36, 9.48, 21.03], [2.5, 11.63, 21.15], [0.2, 14.26, 21.21], [3.03, 14.25, 21.2], [1.63, 15.14, 21.64], [4.43, 14.16, 22.25], [4.45, 9.41, 22.77], [2.77, 11.86, 22.9], [4.29, 12.71, 23.2], [2.99, 10.18, 23.31], [1.67, 7.68, 23.27], [4.41, 7.75, 23.21], [0.14, 10.01, 23.67], [1.56, 12.66, 23.85], [5.49, 12.45, 24.55], [1.66, 9.28, 23.88], [1.61, 14.25, 24.57], [4.39, 15.1, 25.03], [0.06, 14.08, 25.24], [2.82, 14.76, 25.7], [5.11, 11.49, 25.84], [1.49, 9.17, 25.63], [4.35, 8.69, 25.91], [5.48, 9.95, 25.51], [2.72, 8.24, 26.36], [1.41, 0.27, 53.13], [5.46, 13.71, 53.26], [0.37, 2.65, 52.75], [3.89, 15.22, 52.28], [2.18, 3.9, 51.69], [0.81, 12.45, 51.16], [5.08, 1.41, 50.87], [2.59, 14.25, 50.46], [0.82, 5.25, 50.2], [2.04, 10.31, 50.1], [3.23, 2.62, 49.88], [4.37, 12.99, 49.49], [2.62, 6.42, 49.36], [0.18, 9.12, 49.07], [1.53, 0.73, 48.94], [4.4, 4.54, 48.39], [2.94, 11.5, 48.19], [5.52, 14.26, 47.8], [1.6, 7.72, 47.6], [0.39, 2.62, 47.41], [4.85, 10.36, 47.18], [3.6, 15.45, 46.96], [5.32, 6.5, 46.74], [2.21, 3.82, 46.37], [0.9, 12.3, 46.25], [3.71, 8.42, 45.67], [5.02, 1.41, 45.55], [2.51, 14.22, 45.17], [0.8, 5.26, 44.95], [2.04, 10.36, 44.74], [3.17, 2.61, 44.5], [4.41, 13.01, 44.29], [2.7, 6.48, 44.06], [0.2, 9.15, 43.7], [1.5, 0.67, 43.57], [4.31, 4.56, 42.99], [3.0, 11.56, 42.86], [5.51, 14.24, 42.5], [1.61, 7.71, 42.27], [0.36, 2.62, 42.07], [4.85, 10.36, 41.82], [3.6, 15.45, 41.61], [5.32, 6.5, 41.38], [2.21, 3.82, 41.02], [0.9, 12.3, 40.89], [3.71, 8.42, 40.31], [5.02, 1.41, 40.19], [2.51, 14.22, 39.82], [0.8, 5.26, 39.59], [2.04, 10.36, 39.39], [3.17, 2.61, 39.14], [4.41, 13.01, 38.93], [2.7, 6.48, 38.7], [0.2, 9.15, 38.34], [1.5, 0.67, 38.21], [4.31, 4.56, 37.64], [3.0, 11.56, 37.51], [5.51, 14.24, 37.14], [1.61, 7.71, 36.91], [0.36, 2.62, 36.71], [4.85, 10.36, 36.47], [3.6, 15.45, 36.25], [5.32, 6.5, 36.03], [2.21, 3.82, 35.66], [0.9, 12.3, 35.54], [3.71, 8.42, 34.96], [5.02, 1.41, 34.84], [2.51, 14.22, 34.46], [0.8, 5.26, 34.24], [2.09, 10.39, 34.06], [3.19, 2.62, 33.79], [4.43, 13.03, 33.62], [2.75, 6.42, 33.41], [0.17, 9.25, 33.08], [1.56, 0.72, 32.78], [4.31, 4.46, 32.18], [3.02, 11.64, 32.17], [5.4, 14.32, 31.85], [1.57, 7.74, 31.78], [0.32, 2.55, 31.14], [4.98, 10.55, 31.19], [3.53, 15.36, 30.95], [5.45, 6.46, 30.78], [2.15, 3.72, 30.07], [3.74, 8.42, 30.38], [4.91, 1.14, 29.42], [0.96, 5.6, 28.8], [3.26, 2.51, 28.24], [2.88, 7.08, 28.39], [4.41, 5.34, 26.82]], "relaxed_positions_A": [[5.57, 0.75, 7.22], [2.64, 2.34, 7.84], [1.6, 1.05, 7.36], [4.28, 1.63, 7.69], [2.19, 3.83, 7.49], [0.08, 6.88, 7.71], [2.95, 6.31, 8.07], [1.68, 7.31, 8.32], [4.45, 6.42, 8.83], [4.41, 1.58, 9.51], [2.66, 4.72, 8.81], [4.35, 4.86, 9.5], [2.89, 2.3, 9.66], [1.59, 7.73, 9.99], [4.46, 7.7, 10.0], [0.17, 2.43, 10.0], [1.47, 4.97, 10.12], [5.58, 4.11, 10.43], [1.6, 1.61, 10.52], [1.62, 6.41, 11.07], [4.44, 7.4, 11.68], [0.22, 6.51, 12.09], [3.02, 6.5, 12.07], [5.3, 3.87, 12.17], [1.53, 1.69, 12.24], [4.34, 1.16, 12.55], [5.61, 2.3, 12.82], [5.61, 5.22, 13.2], [2.81, 1.35, 13.37], [2.81, 6.17, 13.75], [1.53, 5.03, 14.02], [4.34, 5.56, 14.33], [2.49, 7.74, 14.4], [0.22, 2.66, 14.5], [3.02, 2.63, 14.52], [1.64, 3.56, 14.94], [4.45, 2.56, 15.52], [4.45, 5.5, 16.06], [2.81, 0.22, 16.09], [4.34, 1.03, 16.33], [3.02, 6.32, 16.62], [1.64, 3.87, 16.64], [4.45, 3.87, 16.64], [0.22, 6.32, 16.66], [1.53, 1.03, 16.94], [5.61, 0.22, 17.19], [1.64, 5.5, 17.22], [1.64, 2.56, 17.76], [4.45, 3.56, 18.34], [0.22, 2.63, 18.75], [3.02, 2.66, 18.77], [5.3, 0.0, 18.87], [1.53, 5.56, 18.95], [4.34, 5.03, 19.25], [5.61, 6.17, 19.52], [5.61, 1.35, 19.91], [2.81, 5.22, 20.07], [2.81, 2.3, 20.46], [1.53, 1.16, 20.73], [4.36, 1.72, 21.04], [2.49, 3.88, 21.11], [0.23, 6.5, 21.19], [3.03, 6.52, 21.16], [1.64, 7.41, 21.6], [4.43, 6.43, 22.15], [4.42, 1.62, 22.77], [2.79, 4.09, 22.8], [4.28, 4.96, 23.07], [2.99, 2.45, 23.28], [1.62, 15.47, 23.31], [4.38, 0.0, 23.33], [0.1, 2.4, 23.63], [1.55, 4.85, 23.7], [5.52, 4.58, 24.25], [1.63, 1.6, 23.83], [1.65, 6.4, 24.43], [4.47, 7.34, 24.85], [0.1, 6.25, 25.17], [2.97, 6.67, 25.48], [5.05, 3.85, 25.73], [1.5, 1.7, 25.58], [4.41, 1.1, 25.93], [5.49, 2.29, 25.46], [2.75, 0.9, 26.38], [5.57, 8.5, 7.22], [2.64, 10.08, 7.84], [1.6, 8.8, 7.36], [4.28, 9.38, 7.69], [2.19, 11.58, 7.49], [0.08, 14.63, 7.71], [2.95, 14.06, 8.07], [1.68, 15.06, 8.32], [4.45, 14.17, 8.83], [4.41, 9.33, 9.51], [2.66, 12.46, 8.81], [4.35, 12.6, 9.5], [2.89, 10.05, 9.66], [1.59, 15.47, 9.99], [4.46, 15.45, 10.0], [0.17, 10.17, 10.0], [1.47, 12.72, 10.12], [5.58, 11.85, 10.43], [1.6, 9.36, 10.52], [1.62, 14.16, 11.07], [4.44, 15.14, 11.68], [0.22, 14.25, 12.09], [3.02, 14.25, 12.07], [5.3, 11.62, 12.17], [1.53, 9.43, 12.24], [4.34, 8.9, 12.55], [5.61, 10.05, 12.82], [5.61, 12.97, 13.2], [2.81, 9.09, 13.37], [2.81, 13.92, 13.75], [1.53, 12.77, 14.02], [4.34, 13.3, 14.33], [2.49, 15.49, 14.4], [0.22, 10.41, 14.5], [3.02, 10.37, 14.52], [1.64, 11.3, 14.94], [4.45, 10.3, 15.52], [4.45, 13.24, 16.06], [2.81, 7.97, 16.09], [4.34, 8.77, 16.33], [3.02, 14.07, 16.62], [1.64, 11.62, 16.64], [4.45, 11.62, 16.64], [0.22, 14.07, 16.66], [1.53, 8.77, 16.94], [5.61, 7.97, 17.19], [1.64, 13.24, 17.22], [1.64, 10.3, 17.76], [4.45, 11.3, 18.34], [0.22, 10.37, 18.75], [3.02, 10.41, 18.77], [5.3, 7.74, 18.87], [1.53, 13.3, 18.95], [4.34, 12.77, 19.25], [5.61, 13.92, 19.52], [5.61, 9.09, 19.91], [2.81, 12.97, 20.07], [2.81, 10.05, 20.46], [1.53, 8.9, 20.73], [4.37, 9.48, 21.04], [2.51, 11.63, 21.16], [0.2, 14.26, 21.22], [3.03, 14.25, 21.21], [1.63, 15.15, 21.64], [4.42, 14.15, 22.25], [4.44, 9.41, 22.77], [2.77, 11.86, 22.9], [4.29, 12.71, 23.21], [2.99, 10.18, 23.32], [1.67, 7.68, 23.28], [4.41, 7.75, 23.22], [0.14, 10.0, 23.69], [1.56, 12.65, 23.86], [5.49, 12.45, 24.53], [1.67, 9.28, 23.89], [1.61, 14.24, 24.56], [4.4, 15.09, 25.03], [0.07, 14.06, 25.27], [2.82, 14.76, 25.69], [5.1, 11.49, 25.84], [1.5, 9.17, 25.65], [4.35, 8.7, 25.93], [5.48, 9.95, 25.51], [2.72, 8.23, 26.37], [1.4, 0.29, 53.18], [5.44, 13.72, 53.32], [0.36, 2.67, 52.81], [3.87, 15.23, 52.33], [2.16, 3.92, 51.75], [0.79, 12.47, 51.21], [5.07, 1.42, 50.93], [2.57, 14.26, 50.51], [0.81, 5.26, 50.26], [2.02, 10.32, 50.16], [3.22, 2.64, 49.94], [4.35, 13.01, 49.54], [2.61, 6.44, 49.41], [0.17, 9.14, 49.12], [1.52, 0.75, 49.0], [4.38, 4.56, 48.45], [2.93, 11.52, 48.24], [5.51, 14.28, 47.85], [1.59, 7.73, 47.66], [0.37, 2.63, 47.46], [4.84, 10.37, 47.23], [3.59, 15.47, 47.02], [5.31, 6.51, 46.79], [2.2, 3.83, 46.43], [0.89, 12.32, 46.3], [3.7, 8.43, 45.72], [5.01, 1.43, 45.6], [2.5, 14.24, 45.23], [0.79, 5.28, 45.0], [2.03, 10.38, 44.8], [3.16, 2.63, 44.55], [4.4, 13.03, 44.34], [2.69, 6.49, 44.11], [0.18, 9.17, 43.75], [1.49, 0.69, 43.62], [4.29, 4.57, 43.05], [2.99, 11.58, 42.92], [5.49, 14.26, 42.55], [1.59, 7.73, 42.32], [0.35, 2.63, 42.12], [4.84, 10.37, 41.88], [3.59, 15.47, 41.66], [5.31, 6.51, 41.43], [2.2, 3.83, 41.07], [0.89, 12.32, 40.95], [3.7, 8.43, 40.36], [5.01, 1.43, 40.25], [2.5, 14.24, 39.87], [0.79, 5.28, 39.65], [2.03, 10.38, 39.44], [3.16, 2.63, 39.2], [4.4, 13.03, 38.99], [2.69, 6.49, 38.76], [0.18, 9.17, 38.4], [1.49, 0.69, 38.27], [4.29, 4.57, 37.69], [2.99, 11.58, 37.56], [5.49, 14.26, 37.2], [1.59, 7.73, 36.97], [0.35, 2.63, 36.77], [4.84, 10.37, 36.52], [3.59, 15.47, 36.31], [5.31, 6.51, 36.08], [2.2, 3.83, 35.72], [0.89, 12.32, 35.59], [3.7, 8.43, 35.01], [5.01, 1.43, 34.89], [2.5, 14.24, 34.52], [0.79, 5.28, 34.29], [2.08, 10.4, 34.09], [3.19, 2.65, 33.82], [4.38, 13.01, 33.67], [2.73, 6.45, 33.46], [0.15, 9.29, 33.09], [1.52, 0.74, 32.89], [4.28, 4.5, 32.2], [3.01, 11.64, 32.18], [5.42, 14.2, 31.79], [1.58, 7.77, 31.81], [0.33, 2.56, 31.18], [5.02, 10.62, 31.18], [3.66, 15.48, 31.08], [5.46, 6.49, 30.79], [2.14, 3.75, 30.07], [3.75, 8.5, 30.38], [4.98, 1.17, 29.4], [0.95, 5.62, 28.8], [3.26, 2.51, 28.27], [2.88, 7.08, 28.44], [4.4, 5.37, 26.79]], "largest_force_eV_per_A": 0.059}, "notes_on_the_results": {"warnings": ["Alone, the slab of Si₃N₄ has states deep in its gap, as a face that isn't fully reconstructed does. Its bare levels, the dipole and the work may therefore be far from a real surface's, and so may the line-up where the crystals hardly bond.", "The slab of MgAs₄ carries a field, by which its levels are put 0.15 eV lower at the interface than in its middle. The values are less sure for that.", "Alone, the slab of MgAs₄ has states deep in its gap, as a face that isn't fully reconstructed does. Its bare levels, the dipole and the work may therefore be far from a real surface's, and so may the line-up where the crystals hardly bond."]}, "run_times": ["structure search with the learned potential PET-MAD and D3 (258 atoms): 1,892 s on 16 vCPUs (AMD EPYC).", "r²SCAN+rVV10 potentials and edges of a bulk crystal in our DFT code, 2 runs (20 to 28 atoms): 8 to 9 s each on 16 vCPUs (AMD EPYC).", "HSE06 band edges of a bulk crystal in our DFT code, 2 runs (20 to 28 atoms): 12 to 27 s each on 16 vCPUs (AMD EPYC).", "r²SCAN+rVV10 relaxation of a slab in our DFT code, 7 runs (90 to 258 atoms): 185 to 3,002 s each on 16 vCPUs (Intel Xeon).", "r²SCAN+rVV10 single point of a slab in our DFT code, 7 runs (90 to 258 atoms): 89 to 1,002 s each on 16 vCPUs (Intel Xeon)."]}